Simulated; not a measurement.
{"material": "perovskite SrTiO₃ with 7 Hf for Ti in 8 formula units, with its cations in a quasi-random order, stress-free", "wanted": "its energy against competing phases", "series": ["perovskite SrTiO₃ with 7 M for Ti in 8 formula units, with its cations in a quasi-random order, stress-free: M changes", "perovskite SrTiO₃ with n times 1 Hf for Ti, with its cations in a quasi-random order, stress-free: the share changes", "perovskite ATiO₃ with 7 Hf for Ti in 8 formula units, with its cations in a quasi-random order, stress-free: A changes"], "method": "Plane-wave PAW DFT in VASP 6.6.1 (a patched build, r10), at 0 K and without spin, in a neutral periodic cell, Sr₈TiHf₇O₂₄. It has a cutoff of 600 eV, mostly the GW potentials, a correction for Pulay stress, and 8 k-points, moved a quarter of a step off Γ. Its cations' order is the one in that cell whose pair correlations are nearest to a random alloy's. The learned potential PET-MAD searched for distortions from 34 shaken starts, and PBEsol relaxed its lowest minimum. Each functional relaxed the atoms and the lattice itself, and went on downhill wherever a vibration at Γ was unstable, alone or with a strain, whose stiffness was taken from the learned potential. So only distortions with this cell's period were tried. Each other phase has its own search and relaxations, in a cell and on a k-mesh of its own. HSE06's energies are for the r²SCAN+rVV10 structures, as PBEsol's on a fine k-mesh plus the hybrid's change from it on a coarse one.", "definitions": "A formula unit is that of the undoped host, SrTiO₃, with its share of any added or missing atoms. Energies have no zero-point or thermal part, and no surfaces. A cell's framework is the bonds of the cations on Ti's sites, up to 1.3 times each one's mean length. The cell counts as its phase while it keeps most of the ideal framework's bonds, gains few others, and keeps roughly its shape, so it may be tilted, distorted, or rebuilt around a dopant. Coordinations are Hoppe's effective ones. Other compounds of these elements, which weren't tried, may lie lower.", "known_errors": ["These energies have no check against measurements for such oxides.", "In four cases, finer k-meshes moved these energies by up to 1.5 meV per formula unit (6% of that difference), and HSE06's by up to 4 meV (1% of that one).", "A doped cell is one arrangement, and not an average over them. So the arrangement, and the cell's shape, can decide the sign of a change, and of a trend with the share.", "The learned potential slightly favours polar forms. Of the first 135 cells that were searched again from another seed, two ended lower, by 1 and 4 meV per formula unit. "], "a_formula_unit_could_split_into": {"perovskite SrTiO₃": 0.125, "perovskite SrHfO₃": 0.875}, "its energy over the compounds into which it could split, in meV per formula unit": {"r²SCAN+rVV10": 37.3, "PBEsol": 37.9, "LDA": 40.4, "HSE06": 38.1, "methods_agree_on_the_sign": "yes"}, "each_phase_in_r²SCAN+rVV10": {"perovskite": {"space_group": "P-1", "a_b_c_A": [4.055, 4.057, 4.05], "volume_per_formula_unit_A3": 66.64, "mean_bond_A_and_coordination": {"Sr": [2.7, 8.6], "Hf": [2.073, 6.0], "Ti": [1.987, 6.0]}, "framework's_bonds": {"ideal": 48, "lost": 0, "new": 0}, "largest_shift_from_an_ideal_site_A": 0.47, "HSE06_gap_eV": 4.77}, "perovskite SrTiO₃": {"space_group": "Cc", "a_b_c_A": [3.899, 3.899, 3.894], "volume_per_formula_unit_A3": 59.2, "mean_bond_A_and_coordination": {"Sr": [2.743, 11.7], "Ti": [1.949, 5.9]}, "framework's_bonds": {"ideal": 24, "lost": 0, "new": 0}, "largest_shift_from_an_ideal_site_A": 0.13, "HSE06_gap_eV": 3.49}, "perovskite SrHfO₃": {"space_group": "Pnma", "a_b_c_A": [4.078, 4.078, 4.071], "volume_per_formula_unit_A3": 67.69, "mean_bond_A_and_coordination": {"Sr": [2.687, 8.2], "Hf": [2.078, 6.0]}, "framework's_bonds": {"ideal": 24, "lost": 0, "new": 0}, "largest_shift_from_an_ideal_site_A": 0.41, "HSE06_gap_eV": 5.86}}, "run_times": ["a search with the learned potential PET-MAD, 3 runs (20 to 40 atoms): 61 to 157 s each on 16 vCPUs (AMD EPYC).", "PBEsol relaxation in VASP, 2 runs (40 atoms): 137 to 742 s each on 32 vCPUs (AMD EPYC, Intel Xeon).", "PBEsol forces on displaced atoms in VASP, 8 runs (40 atoms): 1,742 to 3,103 s each on 32 vCPUs (AMD EPYC, Intel Xeon).", "r²SCAN+rVV10 relaxation in VASP (40 atoms): 1,016 s on 32 vCPUs (Intel Xeon).", "PBEsol permittivity and Born charges by perturbation theory in VASP, 2 runs (40 atoms): 1,055 to 1,592 s each on 32 vCPUs (AMD EPYC).", "r²SCAN+rVV10 forces on displaced atoms in VASP, 9 runs (40 atoms): 630 to 2,689 s each on 32 vCPUs (AMD EPYC, Intel Xeon).", "r²SCAN+rVV10 relaxation under constant forces in VASP, 2 runs (40 atoms): 1,080 to 1,455 s each on 32 vCPUs (AMD EPYC).", "r²SCAN+rVV10 levels on a fine mesh in VASP (40 atoms): 889 s on 32 vCPUs (AMD EPYC).", "PBEsol relaxation under constant forces in VASP (40 atoms): 427 s on 32 vCPUs (Intel Xeon).", "PBEsol levels on a fine mesh in VASP, 2 runs (40 atoms): 942 to 2,165 s each on 32 vCPUs (Intel Xeon).", "LDA relaxation in VASP (40 atoms): 531 s on 32 vCPUs (AMD EPYC).", "LDA forces on displaced atoms in VASP, 4 runs (40 atoms): 427 to 1,224 s each on 32 vCPUs (AMD EPYC).", "LDA permittivity and Born charges by perturbation theory in VASP (40 atoms): 1,665 s on 32 vCPUs (AMD EPYC).", "LDA relaxation under constant forces in VASP (40 atoms): 352 s on 32 vCPUs (AMD EPYC).", "LDA levels on a fine mesh in VASP (40 atoms): 730 s on 32 vCPUs (AMD EPYC).", "HSE06 single point in VASP, 3 runs (20 to 40 atoms): 371 to 1,411 s each on 32 vCPUs (AMD EPYC).", "dielectric-dependent hybrid single point in VASP (40 atoms): 1,440 s on 32 vCPUs (AMD EPYC).", "PBEsol relaxation in VASP, 4 runs (20 atoms): 121 to 316 s each on 16 vCPUs (AMD EPYC, Intel Xeon).", "PBEsol forces on displaced atoms in VASP, 4 runs (20 atoms): 451 to 1,289 s each on 16 vCPUs (AMD EPYC, Intel Xeon).", "r²SCAN+rVV10 relaxation in VASP, 3 runs (20 atoms): 293 to 1,237 s each on 16 vCPUs (AMD EPYC).", "PBEsol permittivity and Born charges by perturbation theory in VASP, 2 runs (20 atoms): 544 to 1,308 s each on 16 vCPUs (AMD EPYC).", "r²SCAN+rVV10 forces on displaced atoms in VASP, 5 runs (20 atoms): 593 to 840 s each on 16 vCPUs (AMD EPYC).", "LDA relaxation in VASP, 2 runs (20 atoms): 301 to 856 s each on 16 vCPUs (AMD EPYC).", "LDA forces on displaced atoms in VASP, 5 runs (20 atoms): 120 to 584 s each on 16 vCPUs (AMD EPYC).", "PBEsol levels on a fine mesh in VASP, 2 runs (20 atoms): 176 to 229 s each on 16 vCPUs (AMD EPYC)."]}